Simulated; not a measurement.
{"reaction": "NbF5 + SiH(CH3)3 → NbHF4 + SiF(CH3)3", "what": "Exchange of ligands in the gas: F on Nb changes places with H on the Si of SiH(CH3)3.", "about": "One reaction of two uncharged molecules in the gas. The first is a precursor for atomic layer or chemical vapour deposition, a fragment of one or the product of its earlier exchanges, and the other a co-reactant, etchant, by-product or radical that it may meet. Such reactions run where doses overlap, and are only analogues of those on a surface. The reaction was listed by rule, so the same pair may react faster in another way, and its molecules may never have been made. Each is taken as a monomer, though some, such as BH3 and many of Al's, dimerise. Formulas show which atoms are joined, and no multiple bonds.", "method": {"program": "PySCF 2.15.1, in Gaussian basis sets with density fitting. Elements beyond Kr have scalar-relativistic core potentials, and lighter ones no relativity.", "search": "The learned potential OrbMol-v2 searched each molecule's shapes, conformers and spins. It sought the path from random guesses with the bonds half made, and by drawing the free molecules together, and followed each saddle down on both sides. Isomers of one complex are taken to interconvert freely.", "structures": "The lowest few forms of each molecule and the lowest path's saddles were relaxed in ωB97X-D3(BJ), in def2-TZVP with def2-SVP on C and H. So were that path's intermediates, and the reactants' complex and the deepest one where the potential binds them by over 34 kJ/mol, in one whole spin. That functional also gave the harmonic vibrations (by finite differences), the dipoles, the Mayer bond orders and the Hirshfeld charges, whose free atoms are spherical, spin-restricted Hartree–Fock ones.", "energies": "Single points on those structures in def2-TZVPD, with no counterpoise correction. ωB97M-V is the main method, and each molecule has the spin that is lowest in it. Open shells are unrestricted, and so is a singlet saddle, pair's complex or molecule with a partly filled d shell, where ωB97X-D3(BJ) finds that lower. Those states were tested for stability only in that functional, from which the others start. The d⁰ molecules of Cr, Ru and Os were tested too, unless a doubt says otherwise, but are taken as open shells only where all four functionals prefer that by 8 kJ/mol or more, since exact exchange favours it. Other singlet molecules are restricted and untested. r²SCAN has no exact exchange, and usually puts barriers too low. Spin–orbit coupling is left out, but for the levels of free O, OH and halogen atoms, which are from separate first-order PBE0 runs in our DFT code.", "CCSD(T)": "On restricted Hartree–Fock orbitals with a frozen core, in def2-TZVPP, plus MP2's change on going to def2-QZVPP. It isn't extrapolated to a complete basis. Transition metals' outer s and p shells, and the d shells of Ga to Br and In to I, are correlated in these valence bases with no counterpoise correction, which overbinds their saddles and complexes (by up to 26 kJ/mol, or 39%, in a few tests in MP2).", "thermal_terms": "Ideal gases at 1 bar, of rigid rotors with unscaled harmonic vibrations, each in one conformer. The entropy of modes under about 100 cm⁻¹ is damped by Grimme's formula. All the methods share these terms.", "rates": "Transition-state theory from the free reactants over each saddle, with Eckart's tunnelling. That is in series with their meeting, as hard spheres 5 Å across, and with the products' parting, by detailed balance with such a meeting (or for a single product, with its falling apart at kT/h). They're forward rates, in the limit of high pressure, with any complex in a steady state. An error of 10 kJ/mol changes one eightfold at 300 °C. The shared entropies' error can be tenfold too, and isn't in the spread."}, "known_errors": ["Against measurements on small molecules, ωB97M-V missed three of our five marks. Its reaction enthalpies are off by 7 kJ/mol on average (8%) in 27 cases with no transition metal, which passed, and by 20 (24%) in 14 with one, which missed. Its 16 rates of abstraction are off threefold on average, which passed. Its 12 other rates are off twentyfold, and their changes between like cases by 106%, which missed. The worst are its only two of transition metals: Ti(NMe2)4 with NH3 is ten million times too slow, for no known reason, and Fe(CO)4 with H2, which changes spin, 20,000 times too fast. Its 20 activation energies are off by 7 kJ/mol (42%), which missed. In that order CCSD(T), which lacks that Ti case, is off by 6%, 16%, elevenfold, eightfold and 21%. Four more cases have no calculated rate. Nearly all the rates are of silanes and germanes, and none is of Mo, W, Ru, Rh or Ir, nor of an exchange between centres, a silylation, an addition to an oxo or a transfer of O.", "In 47 random cases with a rate, most of them small, a separate search from other random starts gave one over ten times higher in 1 (2%), by 300,000 times, and over ten times lower in 2.", "DFT refines only the potential's lowest saddle for a stage, unless that fails. "], "molecules": {"NbF5": {"spin": "singlet", "reacting_bonds": ["Nb–F 1.87 Å, order 0.93"], "charges_e": ["Nb +1.16"], "dipole_D": 0.01, "symmetry_number": 6}, "SiH(CH3)3": {"spin": "singlet", "reacting_bonds": ["Si–H 1.49 Å, order 0.94"], "charges_e": ["Si +0.36"], "dipole_D": 0.64, "symmetry_number": 3}, "NbHF4": {"spin": "singlet", "reacting_bonds": ["Nb–H 1.73 Å, order 0.96"], "charges_e": ["Nb +1.05"], "dipole_D": 0.09, "symmetry_number": 2}, "SiF(CH3)3": {"spin": "singlet", "reacting_bonds": ["Si–F 1.62 Å, order 1.07"], "charges_e": ["Si +0.45"], "dipole_D": 1.9, "symmetry_number": 3}}, "reaction_enthalpy_at_298_K_kJ_mol": {"ωB97M-V": 2.8, "PW6B95-D3(BJ)": 5.6, "PBE0-D3(BJ)": 9.5, "r²SCAN-D4": 16.5, "CCSD(T)": 5.0, "range": "13.7 kJ/mol, of values near zero", "signs": "agree"}, "of_which_zero_point_kJ_mol": -0.7, "reaction_entropy_at_298_K_J_mol_K": 10.5, "ωB97M-V_reaction_free_energy_at_1_bar_kJ_mol": {"100 °C": -1.2, "200 °C": -2.5, "300 °C": -3.8, "400 °C": -5.2}, "paths": [{"whole_spin": "singlet", "tries": 128, "path": "The lowest found. A lower one may exist.", "stages": [{"saddle_between": "the reactants' complex and the products' complex, by descents on the potential, whose saddle is like this one", "imaginary_mode_cm-1": "200i", "enthalpy_over_the_free_reactants_at_298_K_kJ_mol": {"ωB97M-V": 47.1, "PW6B95-D3(BJ)": 45.8, "PBE0-D3(BJ)": 49.9, "r²SCAN-D4": 48.3, "range": "4.1 kJ/mol, 9% of their mean size", "signs": "agree"}, "of_which_zero_point_kJ_mol": 4.3, "entropy_at_298_K_J_mol_K": -164.5, "parting": ["Nb–F 2.06 Å, order 0.43", "Si–H 1.76 Å, order 0.33"], "forming": ["Nb–H 1.83 Å, order 0.60", "Si–F 1.94 Å, order 0.46"], "other_bonds_between_the_two": ["Nb–Si 3.09 Å, order 0.17"], "charge_on_the_first_reactants_atoms_e": -0.1, "structure_Å": "Nb 0.00 0.00 0.00; F -0.46 0.54 1.73; F 0.58 -1.79 0.84; F 1.82 0.31 0.04; F -0.14 -0.86 -1.64; F -0.77 1.52 -0.70; C -2.93 -2.25 1.68; H -3.34 -3.12 2.23; H -3.54 -2.08 0.78; H -3.03 -1.37 2.34; Si -1.13 -2.59 1.26; H -1.42 -1.12 0.34; C -0.37 -3.04 2.90; H -0.27 -2.14 3.53; H -1.04 -3.73 3.44; H 0.62 -3.49 2.80; C -1.02 -3.85 -0.10; H -1.67 -4.70 0.16; H 0.01 -4.21 -0.24; H -1.37 -3.43 -1.05"}], "lowest_complexes_found": [{"what": "the reactants' complex", "enthalpy_over_the_free_reactants_at_298_K_kJ_mol": {"ωB97M-V": -36.6, "PW6B95-D3(BJ)": -38.7, "PBE0-D3(BJ)": -35.7, "r²SCAN-D4": -37.5, "range": "3.0 kJ/mol, 8% of their mean size", "signs": "agree"}, "entropy_at_298_K_J_mol_K": -147.2, "parting": ["Nb–F 1.88 Å, order 0.89", "Si–H 1.52 Å, order 0.64"], "forming": ["Nb–H 2.07 Å, order 0.29", "Si–F 3.12 Å, order 0.00"], "other_bonds_between_the_two": ["Nb–Si 3.38 Å, order 0.16"], "charge_on_the_first_reactants_atoms_e": -0.15}, {"what": "the products' complex", "enthalpy_over_the_free_reactants_at_298_K_kJ_mol": {"ωB97M-V": -37.4, "PW6B95-D3(BJ)": -33.0, "PBE0-D3(BJ)": -23.6, "r²SCAN-D4": -21.8, "range": "15.6 kJ/mol, 54% of their mean size", "signs": "agree"}, "entropy_at_298_K_J_mol_K": -140.3, "parting": ["Nb–F 2.34 Å, order 0.18", "Si–H 3.92 Å, order 0.00"], "forming": ["Nb–H 1.73 Å, order 0.96", "Si–F 1.67 Å, order 0.79"], "charge_on_the_first_reactants_atoms_e": -0.17}]}], "rates": {"°C": [100, 200, 300, 400], "log10_rate_constant_cm3_per_molecule_and_s": {"ωB97M-V": [-21.7, -20.2, -19.2, -18.5], "PW6B95-D3(BJ)": [-21.5, -20.0, -19.1, -18.4], "PBE0-D3(BJ)": [-22.1, -20.5, -19.5, -18.7], "r²SCAN-D4": [-21.9, -20.3, -19.3, -18.6], "range": [0.6, 0.5, 0.4, 0.3]}, "ωB97M-V_log10_chance_per_collision": [-12.2, -10.7, -9.8, -9.1], "ωB97M-V_limited_at_300_°C_by": "a saddle", "ωB97M-V_tunnelling_factor_at_the_highest_saddle": [1.0, 1.0, 1.0, 1.0]}, "run_times": ["search over shapes, conformers and spins, with the learned potential OrbMol-v2, 4 runs (6 to 14 atoms): 17 to 25 s each on 4 vCPUs (AMD EPYC, Intel Xeon).", "ωB97X-D3(BJ) relaxations and vibrations, and single points in four functionals, in PySCF, 3 runs (6 to 14 atoms): 133 to 220 s each on 8 vCPUs (AMD EPYC, Intel Xeon).", "ωB97X-D3(BJ) relaxations and vibrations, and single points in four functionals, in PySCF (14 atoms): 213 s on 4 vCPUs (AMD EPYC).", "search for a reaction's path, with the learned potential OrbMol-v2, 2 runs (20 atoms): 552 to 581 s each on 16 vCPUs (AMD EPYC).", "ωB97X-D3(BJ) saddle search and vibrations, and single points in four functionals, in PySCF (20 atoms): 1,603 s on 16 vCPUs (AMD EPYC).", "ωB97X-D3(BJ) relaxation of a complex, its vibrations, and single points in four functionals, in PySCF, 2 runs (20 atoms): 1,545 to 1,676 s each on 16 vCPUs (AMD EPYC).", "CCSD(T) in a triple-zeta basis, and MP2 in that and a quadruple-zeta one, in PySCF, 4 runs (6 to 14 atoms): 269 to 721 s each on 8 vCPUs (AMD EPYC, Intel Xeon)."]}